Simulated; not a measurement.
{"series": "Adsorption of the compounds MCl3 on Si(111), with one H on each top Si atom, beyond DFT", "what_changes": "the central atom M", "about": "These values are gathered from the members' own records, and the series may have further members that aren't given here. A pair of members is compared in the methods that have both. The methods disagree on it if two put it in opposite orders, each by more than any stated margin, and it's otherwise too close to tell if one is within that margin. Signs are counted likewise. A percentage is null where the mean size is within the margin. Agreement between methods doesn't show that they're right.", "quantities": [{"quantity": "adsorption energy, in eV", "methods_and_checks": ["Plane-wave PAW DFT, with one adsorbate in a periodic slab's cell. A learned potential proposed the poses, r²SCAN+rVV10 relaxed the best, and the other functionals took its lowest structure, which they relaxed again on metals and left as it was elsewhere, so another form may be lower in them. Each value is for the lowest structure found in which the adsorbate stays whole, counted from the clean slab and the free adsorbate, and is negative for binding. A member that reacted in every start, or in effect in its lowest structure, is missing. Reactions weren't searched for and no barrier was calculated, so a member with no remark on a lower product may be only metastable too. Members can also differ in their cell, as each one's coverage shows, and unlike surfaces in their slab's thickness and in how fully they're ended. The methods beyond DFT are single points on r²SCAN+rVV10's structures. The RPA takes the whole slab and PBEsol's orbitals, and rSE adds renormalised single excitations. A CCSD(T)-corrected value is RPA+rSE's on the slab, or failing that r²SCAN+rVV10's, plus CCSD(T)'s difference from it on a capped cluster."], "members": [{"member": "BCl3", "note": "0.9 per nm²; no bond to the surface; in r²SCAN+rVV10 its class is unchecked against measurements; in CCSD(T) its class is unchecked against measurements", "CCSD(T)-corrected": -0.25, "RPA+rSE": -0.25, "RPA": -0.21, "r²SCAN+rVV10": -0.24, "rev-vdW-DF2": -0.26, "RPBE-D3": -0.25, "HSE06-D3": -0.35, "ωB97M-V": -0.31}, {"member": "AlCl3", "note": "0.9 per nm²; Al partly bonded to the surface's H at 1.83 Å; counted from the monomer, though its vapour can be largely dimers; in r²SCAN+rVV10 its class is unchecked against measurements; in CCSD(T) its class is unchecked against measurements", "CCSD(T)-corrected": -0.6, "RPA+rSE": -0.62, "RPA": -0.5, "r²SCAN+rVV10": -0.62, "rev-vdW-DF2": -0.62, "RPBE-D3": -0.61, "HSE06-D3": -0.82, "ωB97M-V": -0.64}], "agreement": {"margin": 0.05, "all methods": {"on_each_member's_sign": {"agree": 2, "disagree": 0}, "on_each_pair's_order": {"agree": 1, "disagree": 0}}, "RPA+rSE against CCSD(T)-corrected": {"on_each_member's_sign": {"agree": 2, "disagree": 0}, "on_each_pair's_order": {"agree": 1, "disagree": 0}, "mean_difference": -0.01, "mean_absolute_difference_as_percent_of_the_mean_size": 2.4, "mean_absolute_difference_in_changes_between_members_as_percent_of_their_mean_size": 5.7}, "RPA against CCSD(T)-corrected": {"on_each_member's_sign": {"agree": 2, "disagree": 0}, "on_each_pair's_order": {"agree": 1, "disagree": 0}, "mean_difference": 0.07, "mean_absolute_difference_as_percent_of_the_mean_size": 16.5, "mean_absolute_difference_in_changes_between_members_as_percent_of_their_mean_size": 17.1}, "r²SCAN+rVV10 against CCSD(T)-corrected": {"on_each_member's_sign": {"agree": 2, "disagree": 0}, "on_each_pair's_order": {"agree": 1, "disagree": 0}, "mean_difference": -0.005, "mean_absolute_difference_as_percent_of_the_mean_size": 3.5, "mean_absolute_difference_in_changes_between_members_as_percent_of_their_mean_size": 8.6}, "rev-vdW-DF2 against CCSD(T)-corrected": {"on_each_member's_sign": {"agree": 2, "disagree": 0}, "on_each_pair's_order": {"agree": 1, "disagree": 0}, "mean_difference": -0.015, "mean_absolute_difference_as_percent_of_the_mean_size": 3.5, "mean_absolute_difference_in_changes_between_members_as_percent_of_their_mean_size": 2.9}, "RPBE-D3 against CCSD(T)-corrected": {"on_each_member's_sign": {"agree": 2, "disagree": 0}, "on_each_pair's_order": {"agree": 1, "disagree": 0}, "mean_difference": -0.005, "mean_absolute_difference_as_percent_of_the_mean_size": 1.2, "mean_absolute_difference_in_changes_between_members_as_percent_of_their_mean_size": 2.9}, "HSE06-D3 against CCSD(T)-corrected": {"on_each_member's_sign": {"agree": 2, "disagree": 0}, "on_each_pair's_order": {"agree": 1, "disagree": 0}, "mean_difference": -0.16, "mean_absolute_difference_as_percent_of_the_mean_size": 37.6, "mean_absolute_difference_in_changes_between_members_as_percent_of_their_mean_size": 34.3}, "ωB97M-V against CCSD(T)-corrected": {"on_each_member's_sign": {"agree": 2, "disagree": 0}, "on_each_pair's_order": {"agree": 1, "disagree": 0}, "mean_difference": -0.05, "mean_absolute_difference_as_percent_of_the_mean_size": 11.8, "mean_absolute_difference_in_changes_between_members_as_percent_of_their_mean_size": 5.7}}}]}